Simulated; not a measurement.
{"formula": "Sc3PtGa2Al3", "space_group": "P-62m", "property": "orbital make-up of the electronic states", "method": {"name": "r²SCAN, with Löwdin's projections of the states", "program": "our DFT code", "known_error": "In our tests on 61 crystals, our DFT code and VASP agreed within 0.05 eV on a centre and 1 point on a share nine times in ten, but another choice of orbitals often changes a share by 10 to 60% of itself, and typically moves a centre by 0.1 eV, or by 0.3 for an early metal's d and 0.7 for a metal's p."}, "notes": ["Our DFT code projects the states on free atoms' orbitals, made orthogonal by Löwdin's method, and our own script averages over energy, so counts and shares are approximate.", "A shell's centre is the mean energy of the middle 80% of its filled states, over all its element's atoms, and its marks are the means around their 10% and 90% points. Its count includes its share of the bonds, so a formally empty shell has one too.", "Energies are from the Fermi level, and states are counted down to −12 eV, or −17 for Sc 3d, Ga 4s, Ga 4p and Al 3p. A shell may have gaps between its marks, so its centre is a mean and needn't be a level. Weight in a distant band can pull a mark far out, and the centre too.", "Densities of states are of both spins, and are converged to about 5%, except beside narrow peaks and in dips. Those at the Fermi level are averaged over about 0.1 eV, so beside a steep edge they take in its tail.", "The rest of the states lies in shells that aren't named, such as most elements' outer s, or in no orbital, as between the atoms. Most metals' empty p shells aren't projected on, so their neighbours' counts and shares take in part of that weight.", "The d shell of Sc is wide enough to take in part of the neighbours' states, so its weight in the filled states and at the Fermi level can be too high.", "These states are calculated without spin–orbit coupling, which would split Pt 5d."], "structure": {"cell": {"a": 6.674, "c": 4.113}, "sites": [["Sc", "3f", 0.4218, 0, 0], ["Pt", "1a", 0, 0, 0], ["Ga", "2d", "1/3", "2/3", 0.5], ["Al", "3g", 0.7599, 0, 0.5]], "relaxed_in": "r²SCAN", "starting_structure": "a guess, made by putting other elements into another crystal's structure, and relaxing or resizing it with learned potentials"}, "values": {"filled_shells": {"Sc 3d": {"electrons_per_atom": 1.8, "centre_eV": -2.05, "lower_mark_eV": -5.8, "upper_mark_eV": -0.5}, "Pt 5d": {"electrons_per_atom": 9.0, "centre_eV": -4.43, "lower_mark_eV": -5.7, "upper_mark_eV": -2.8}, "Ga 4s": {"electrons_per_atom": 1.1, "centre_eV": -7.01, "lower_mark_eV": -9.0, "upper_mark_eV": -3.5}, "Ga 4p": {"electrons_per_atom": 2.7, "centre_eV": -2.66, "lower_mark_eV": -6.4, "upper_mark_eV": -1.0}, "Al 3p": {"electrons_per_atom": 2.3, "centre_eV": -3.69, "lower_mark_eV": -7.9, "upper_mark_eV": -1.0}}, "states_at_the_fermi_level_per_eV_per_atom": 0.24, "mean_states_per_eV_per_atom_in_ranges_from_the_fermi_level": {"−1.5 to 0 eV": 0.48, "−0.3 to 0 eV": 0.19, "0 to 0.3 eV": 0.28, "0 to 1.5 eV": 0.56}, "shares_at_the_fermi_level_percent": {"Sc 3d": 65, "Al 3p": 15, "Ga 4p": 8, "Pt 5d": 3, "Ga 4s": 1, "the rest": 8}, "states_at_the_fermi_level_per_eV_per_atom_of_its_element": {"Sc 3d": 0.48, "Pt 5d": 0.073, "Ga 4s": 0.008, "Ga 4p": 0.083, "Al 3p": 0.11}}, "ground_state": {"method": "r²SCAN", "program": "our DFT code", "energy_above_hull_meV_per_atom": 0, "magnetic_order": "none"}, "notes_on_the_results": {"notes": ["Within 1.5 eV of the Fermi level the density of states, per eV and atom and averaged over about 0.1 eV, is highest (1.01) at +1.20 eV. Within 1.5 eV of the Fermi level it is lowest (0.17) at −0.20 eV."]}, "run_times": {"this_property": ["Our DFT code, r²SCAN single point with density of states (9 atoms, 324 k-points, 2,304-point k-mesh for the density of states): 17 s on 16 vCPUs (AMD EPYC)."]}}